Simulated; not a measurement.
{"reaction": "Sc(N(CH3)2)3 + HI → Sc(N(CH3)2)2I + HN(CH3)2", "what": "Protolysis in the gas: the I of HI takes the place of N(CH3)2 on Sc, and that leaves with its H.", "about": "One reaction of two uncharged molecules in the gas. The first is a precursor for atomic layer or chemical vapour deposition, a fragment of one or the product of its earlier exchanges, and the other a co-reactant, etchant, by-product or radical that it may meet. Such reactions run where doses overlap, and are only analogues of those on a surface. The reaction was listed by rule, so the same pair may react faster in another way, and its molecules may never have been made. Each is taken as a monomer, though some, such as BH3 and many of Al's, dimerise. Formulas show which atoms are joined, and no multiple bonds.", "method": {"program": "PySCF 2.15.1, in Gaussian basis sets with density fitting. Elements beyond Kr have scalar-relativistic core potentials, and lighter ones no relativity.", "search": "The learned potential OrbMol-v2 searched each molecule's shapes, conformers and spins. It sought the path from random guesses with the bonds half made, and by drawing the free molecules together, and followed each saddle down on both sides. Isomers of one complex are taken to interconvert freely.", "structures": "The lowest few forms of each molecule and the lowest path's saddles were relaxed in ωB97X-D3(BJ), in def2-TZVP with def2-SVP on C and H. So were that path's intermediates, and the reactants' complex and the deepest one where the potential binds them by over 34 kJ/mol, in one whole spin. That functional also gave the harmonic vibrations (by finite differences), the dipoles, the Mayer bond orders and the Hirshfeld charges, whose free atoms are spherical, spin-restricted Hartree–Fock ones.", "energies": "Single points on those structures in def2-TZVPD, with no counterpoise correction. ωB97M-V is the main method, and each molecule has the spin that is lowest in it. Open shells are unrestricted, and so is a singlet saddle, pair's complex or molecule with a partly filled d shell, where ωB97X-D3(BJ) finds that lower. Those states were tested for stability only in that functional, from which the others start. The d⁰ molecules of Cr, Ru and Os were tested too, unless a doubt says otherwise, but are taken as open shells only where all four functionals prefer that by 8 kJ/mol or more, since exact exchange favours it. Other singlet molecules are restricted and untested. r²SCAN has no exact exchange, and usually puts barriers too low. Spin–orbit coupling is left out, but for the levels of free O, OH and halogen atoms, which are from separate first-order PBE0 runs in our DFT code.", "thermal_terms": "Ideal gases at 1 bar, of rigid rotors with unscaled harmonic vibrations, each in one conformer. The entropy of modes under about 100 cm⁻¹ is damped by Grimme's formula. All the methods share these terms.", "rates": "Transition-state theory from the free reactants over each saddle, with Eckart's tunnelling. That is in series with their meeting, as hard spheres 5 Å across, and with the products' parting, by detailed balance with such a meeting (or for a single product, with its falling apart at kT/h). They're forward rates, in the limit of high pressure, with any complex in a steady state. An error of 10 kJ/mol changes one eightfold at 300 °C. The shared entropies' error can be tenfold too, and isn't in the spread."}, "known_errors": ["Against measurements on small molecules, ωB97M-V missed three of our five marks. Its reaction enthalpies are off by 7 kJ/mol on average (8%) in 27 cases with no transition metal, which passed, and by 20 (24%) in 14 with one, which missed. Its 16 rates of abstraction are off threefold on average, which passed. Its 12 other rates are off twentyfold, and their changes between like cases by 106%, which missed. The worst are its only two of transition metals: Ti(NMe2)4 with NH3 is ten million times too slow, for no known reason, and Fe(CO)4 with H2, which changes spin, 20,000 times too fast. Its 20 activation energies are off by 7 kJ/mol (42%), which missed. In that order CCSD(T), which lacks that Ti case, is off by 6%, 16%, elevenfold, eightfold and 21%. Four more cases have no calculated rate. Nearly all the rates are of silanes and germanes, and none is of Mo, W, Ru, Rh or Ir, nor of an exchange between centres, a silylation, an addition to an oxo or a transfer of O.", "In 47 random cases with a rate, most of them small, a separate search from other random starts gave one over ten times higher in 1 (2%), by 300,000 times, and over ten times lower in 2.", "DFT refines only the potential's lowest saddle for a stage, unless that fails. "], "molecules": {"Sc(N(CH3)2)3": {"spin": "singlet", "reacting_bonds": ["Sc–N 2.00 Å, order 0.88"], "charges_e": ["Sc +0.68"], "dipole_D": 0.02, "symmetry_number": 6}, "HI": {"spin": "singlet", "reacting_bonds": ["H–I 1.61 Å, order 0.99"], "dipole_D": 0.51, "symmetry_number": 1}, "Sc(N(CH3)2)2I": {"spin": "singlet", "reacting_bonds": ["Sc–I 2.71 Å, order 0.95"], "charges_e": ["Sc +0.62"], "dipole_D": 3.73, "symmetry_number": 2}, "HN(CH3)2": {"spin": "singlet", "reacting_bonds": ["H–N 1.01 Å, order 0.98"], "dipole_D": 1.07, "symmetry_number": 1}}, "reaction_enthalpy_at_298_K_kJ_mol": {"ωB97M-V": -122.0, "PW6B95-D3(BJ)": -125.0, "PBE0-D3(BJ)": -126.6, "r²SCAN-D4": -123.1, "range": "4.6 kJ/mol, 4% of their mean size", "signs": "agree"}, "of_which_zero_point_kJ_mol": 18.9, "reaction_entropy_at_298_K_J_mol_K": 31.4, "ωB97M-V_reaction_free_energy_at_1_bar_kJ_mol": {"100 °C": -133.9, "200 °C": -137.1, "300 °C": -140.1, "400 °C": -142.9}, "paths": [{"whole_spin": "singlet", "tries": 88, "path": "The lowest found. A lower one may exist.", "stages": [{"no_barrier": "On the potential the free reactants can fall together into the products' complex with no barrier. ωB97X-D3(BJ) single points at 26 places on that approach, from +4 to -300 kJ/mol over those molecules in their lowest spins, show none over 4 kJ/mol, though one between two of them wouldn't show, and that functional and basis tend to bind more than ωB97M-V does."}], "lowest_complexes_found": [{"what": "the products' complex", "enthalpy_over_the_free_reactants_at_298_K_kJ_mol": {"ωB97M-V": -259.6, "PW6B95-D3(BJ)": -256.9, "PBE0-D3(BJ)": -261.1, "r²SCAN-D4": -256.8, "range": "4.3 kJ/mol, 2% of their mean size", "signs": "agree"}, "entropy_at_298_K_J_mol_K": -140.8, "parting": ["Sc–N 2.28 Å, order 0.38", "H–I 3.59 Å, order 0.00"], "forming": ["Sc–I 2.74 Å, order 0.89", "H–N 1.02 Å, order 0.94"], "charge_on_the_first_reactants_atoms_e": 0.17}, {"what": "the reactants' complex", "enthalpy_over_the_free_reactants_at_298_K_kJ_mol": {"ωB97M-V": -34.9, "PW6B95-D3(BJ)": -40.3, "PBE0-D3(BJ)": -41.5, "r²SCAN-D4": -43.7, "range": "8.8 kJ/mol, 22% of their mean size", "signs": "agree"}, "entropy_at_298_K_J_mol_K": -130.4, "parting": ["Sc–N 2.03 Å, order 0.80", "H–I 1.62 Å, order 0.95"], "forming": ["Sc–I 2.91 Å, order 0.38", "H–N 4.59 Å, order 0.02"], "charge_on_the_first_reactants_atoms_e": -0.22}]}], "rates": {"no_saddle": "The methods enter only by the reaction's free energy, so their agreement says nothing of the rate's error.", "°C": [100, 200, 300, 400], "log10_rate_constant_cm3_per_molecule_and_s": {"hard spheres": [-9.6, -9.5, -9.5, -9.5]}, "ωB97M-V_log10_chance_per_collision": [0.0, 0.0, 0.0, 0.0], "ωB97M-V_limited_at_300_°C_by": "the reactants' meeting, so this is only a ceiling, and the need to line up can make the real rate far lower"}, "doubts": ["Some of these results are doubtful; see the notes after them."], "notes_on_the_results": {"doubts": ["At 100 °C and 1 bar a complex's free energy in ωB97M-V is 73 kJ/mol under both the free reactants' and the products'. So once collisions have cooled it the pair can be held there, and the products may come far more slowly than this rate, which counts only free reactants."]}, "run_times": ["search over shapes, conformers and spins, with the learned potential OrbMol-v2 (28 atoms): 89 s on 16 vCPUs (AMD EPYC).", "ωB97X-D3(BJ) relaxations and vibrations, and single points in four functionals, in PySCF (28 atoms): 1,574 s on 16 vCPUs (AMD EPYC).", "search over shapes, conformers and spins, with the learned potential OrbMol-v2, 3 runs (2 to 20 atoms): 7 to 96 s each on 4 vCPUs (AMD EPYC, Intel Xeon).", "ωB97X-D3(BJ) relaxations and vibrations, and single points in four functionals, in PySCF, 2 runs (2 to 10 atoms): 11 to 95 s each on 4 vCPUs (AMD EPYC).", "ωB97X-D3(BJ) relaxations and vibrations, and single points in four functionals, in PySCF (20 atoms): 1,753 s on 8 vCPUs (Intel Xeon).", "search for a reaction's path, with the learned potential OrbMol-v2 (30 atoms): 1,022 s on 16 vCPUs (AMD EPYC).", "ωB97X-D3(BJ) single points along a path, in PySCF (30 atoms): 807 s on 16 vCPUs (AMD EPYC).", "ωB97X-D3(BJ) relaxation of a complex, its vibrations, and single points in four functionals, in PySCF, 2 runs (30 atoms): 4,162 to 4,197 s each on 16 vCPUs (AMD EPYC)."]}